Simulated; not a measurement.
{"material": "amorphous Sb₂₁Ge₈Si₆Se₆₅", "family": "chalcogenide glasses", "design": {"Ge": 8, "As": 0, "Sb": 21, "Si": 6, "Ga": 0, "chalcogens": {"Se": 100}}, "nominal_atomic_percent": {"Sb": 21, "Ge": 8, "Si": 6, "Se": 65.0}, "method": "One small cell of this glass. Two learned potentials were used, both NEPs fitted to r²SCAN-D3. The second is the first, fitted further with 1,739 structures of Sb with S, Se or Te. The second quenched this cell from the melt, at the density of its own larger glasses. The first's quench, which is also among the runs, only gave the glass's own record its density. r²SCAN-D3 in the DFT code relaxed the atoms without spin, with the volume held, and HSE06 was run on the result. A gap lies between a cell's highest filled and lowest empty levels at Γ. The gap without tail states leaves about four orbitals per hundred atoms out of each band. The formation energy is from the elements' crystals, with no correction. The quench is many orders of magnitude faster than any real melt's, and the glass has no hydrogen or pores, so a deposited film may be denser or lighter. This composition may crystallise or unmix when it is really melted. The potentials' structures are approximate, which can leave the gaps a little too narrow, and the second's haven't been compared with measurements.", "check_against_measurements": "None of these values has been checked against measurements.", "atoms_in_the_cell": {"Ge": 6, "Sb": 16, "Se": 51, "Si": 5}, "shows_crystalline_order": false, "formation_energy_ev_per_atom": -0.204, "r2scan_gap_ev": null, "r2scan_gap_without_tail_states_ev": 1.804, "hse06_gap_ev": null, "hse06_gap_without_tail_states_ev": 2.273, "relaxation": {"converged": true, "largest_force_left_ev_per_angstrom": 0.03}, "structure_from_the_learned_potential": {"cubic_cell_side_angstrom": 13.493, "positions_angstrom": {"Ge": [[13.009, 6.717, 2.827], [7.595, 2.823, 8.917], [9.247, 9.741, 9.209], [11.684, 3.861, 4.462], [1.376, 4.972, 8.398], [8.13, 5.174, 11.51]], "Sb": [[1.409, 4.958, 12.064], [2.5, 1.37, 8.499], [10.679, 11.275, 12.184], [5.334, 6.782, 2.645], [3.798, 9.702, 9.934], [3.289, 7.699, 5.909], [0.241, 11.408, 9.922], [11.703, 7.957, 6.806], [6.537, 5.612, 6.579], [6.36, 2.774, 12.854], [4.994, 11.369, 6.643], [1.609, 12.43, 5.398], [3.915, 0.65, 2.833], [7.003, 11.055, 12.792], [1.53, 10.576, 0.029], [8.033, 3.856, 3.467]], "Se": [[12.286, 10.331, 5.79], [0.9, 8.67, 2.975], [0.685, 2.452, 11.874], [5.808, 5.106, 11.742], [2.86, 4.215, 0.641], [12.651, 12.871, 11.79], [1.322, 7.223, 7.6], [2.858, 11.778, 3.222], [8.881, 3.512, 12.981], [11.963, 2.786, 9.062], [11.403, 8.766, 9.295], [6.901, 1.967, 2.211], [12.521, 5.962, 0.607], [12.012, 8.141, 13.362], [2.587, 10.252, 6.795], [8.491, 9.393, 1.114], [0.339, 13.415, 8.227], [7.597, 8.281, 10.175], [9.315, 12.911, 0.294], [6.952, 1.359, 10.677], [10.458, 3.685, 2.465], [5.094, 9.046, 12.284], [7.715, 6.036, 2.072], [4.829, 5.123, 4.625], [5.651, 11.698, 1.429], [8.525, 10.195, 6.995], [3.442, 8.855, 0.485], [0.34, 8.755, 12.033], [11.851, 11.288, 2.234], [2.554, 11.729, 11.247], [0.285, 4.987, 4.207], [5.137, 7.52, 7.708], [0.284, 1.554, 1.884], [8.882, 4.784, 9.298], [5.975, 8.917, 4.102], [1.746, 3.23, 6.859], [8.461, 11.689, 3.853], [11.924, 1.721, 5.448], [10.335, 4.853, 6.193], [10.97, 7.712, 3.537], [9.114, 8.044, 6.289], [12.634, 5.031, 9.318], [9.225, 11.925, 10.143], [8.936, 7.38, 11.906], [3.416, 0.587, 0.271], [3.053, 4.771, 10.069], [8.917, 1.454, 7.47], [5.483, 11.5, 9.186], [3.789, 0.26, 6.35], [1.765, 1.893, 3.681], [5.616, 3.482, 7.763]], "Si": [[7.02, 10.357, 2.664], [9.573, 11.316, 1.922], [1.83, 2.225, 0.339], [10.738, 2.78, 7.086], [12.362, 9.535, 3.649]]}}, "structure_relaxed_by_dft": {"cubic_cell_side_angstrom": 13.493, "positions_angstrom": {"Ge": [[12.761, 6.725, 2.773], [7.149, 2.841, 8.266], [9.493, 10.379, 9.257], [11.614, 3.743, 4.385], [1.126, 5.149, 8.769], [7.99, 5.184, 11.109]], "Sb": [[1.009, 4.633, 12.329], [2.261, 1.563, 8.81], [9.138, 10.989, 12.518], [5.753, 6.971, 2.117], [4.06, 9.414, 9.711], [2.984, 7.669, 6.215], [0.501, 11.264, 9.766], [11.58, 8.123, 7.012], [6.412, 5.657, 5.895], [6.416, 2.621, 12.496], [5.564, 10.975, 6.484], [1.786, 13.163, 5.513], [4.427, 0.122, 2.858], [6.259, 11.486, 12.523], [1.666, 10.556, 13.17], [8.055, 3.844, 3.238]], "Se": [[12.691, 10.285, 6.036], [0.784, 8.569, 2.925], [0.51, 2.001, 12.299], [5.83, 5.134, 12.062], [2.816, 4.119, 0.684], [13.012, 11.816, 12.07], [1.148, 7.447, 8.052], [2.96, 11.634, 3.76], [8.919, 3.241, 12.073], [11.538, 3.037, 9.303], [11.569, 9.244, 9.414], [6.647, 2.33, 1.788], [11.874, 6.181, 0.614], [12.032, 8.294, 13.137], [3.117, 10.205, 7.043], [8.832, 9.468, 1.724], [0.116, 0.021, 8.513], [7.928, 8.733, 10.135], [9.559, 13.037, 0.593], [5.897, 1.703, 9.819], [10.529, 3.393, 2.336], [5.56, 8.928, 12.068], [8.163, 6.077, 1.933], [4.742, 5.39, 3.907], [5.441, 11.109, 1.499], [9.053, 10.996, 7.036], [3.549, 8.397, 13.191], [0.837, 8.225, 12.345], [11.945, 11.418, 2.627], [2.967, 11.551, 10.975], [0.16, 4.955, 4.067], [4.839, 6.769, 7.725], [0.623, 1.484, 2.396], [8.03, 5.024, 8.71], [6.034, 8.79, 4.206], [1.481, 3.458, 7.171], [8.179, 12.069, 3.951], [11.991, 1.733, 5.597], [10.282, 4.792, 6.09], [10.949, 7.803, 3.88], [9.063, 8.765, 6.38], [12.324, 5.227, 9.554], [9.377, 12.451, 10.38], [9.253, 7.15, 11.497], [3.51, 0.398, 0.412], [2.769, 4.887, 10.441], [8.953, 1.391, 7.505], [6.085, 10.853, 9.057], [3.767, 0.233, 7.055], [2.408, 1.836, 3.91], [5.783, 3.199, 6.342]], "Si": [[7.09, 10.325, 2.923], [9.693, 11.537, 2.291], [1.915, 2.03, 0.577], [10.687, 2.809, 7.167], [12.425, 9.556, 3.91]]}}, "notes_on_the_results": {"why_null": "Values of r2scan_gap_ev and hse06_gap_ev that aren't known to be sound are left out."}, "run_times": ["the first learned potential's quench at 0.5 K/ps in LAMMPS, 4 melts to a run, 4 runs (400 atoms): 7,289 to 7,373 s each on 4 vCPUs (AMD EPYC).", "the second learned potential's quench at 0.5 K/ps in LAMMPS, 16 melts to a run: 10,213 s on 16 vCPUs (AMD EPYC).", "the second learned potential's quench of small cells in LAMMPS, 6 cells to a run: 170 s on 8 vCPUs (AMD EPYC).", "r²SCAN-D3 relaxation of the atoms in the DFT code, 6 cells to a run: 665 s on 16 vCPUs (Intel Xeon).", "HSE06 single point, 6 cells to a run: 226 s on 16 vCPUs (Intel Xeon).", "r²SCAN-D3 single point, 6 cells to a run: 57 s on 16 vCPUs (AMD EPYC)."]}